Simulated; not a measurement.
{"material": "Pnma SrY₂O₄(001) on Fm-3m Rb₂TeCl₆(100)", "family": "junctions of semiconductors and insulators", "design": {"substrate": "Rb2TeCl6", "film": "SrY2O4", "fit": 1}, "method": "One abrupt interface between two stoichiometric slabs in vacuum, at 0 K, with the film strained to the substrate. Indices are on the axes of each space group's standard setting. Each crystal was relaxed beforehand in r²SCAN+rVV10 in VASP. The learned potential PET-MAD ranked its faces and endings, and with D3 chose the arrangement, and but for magnetic metals and some other magnets set the film's thinning and inner displacements and each slab's far face, which DFT holds as they are. r²SCAN+rVV10 in our DFT code (PAW, 480 eV, dipole correction) relaxed up to 6 Å on each side of the interface, and the same atoms of each slab alone, for up to three pairs of endings. The values are those of the pair with the highest work of separation less the cost of its two cuts, which is the potential's less what the bare slabs gain in DFT. Band edges are those of the unstrained bulk crystals in HSE06, plus any spin–orbit shift from r²SCAN in VASP, lined up by the atoms' potentials in each slab's middle, and followed to the interface along any field there.", "check_against_measurements": {"summary": "The valence offsets were compared with published measurements on 103 pairs, whatever face was measured, and the conduction offsets on 40, many of them derived from measured gaps. They were 0.91 and 0.93 eV off (root mean square). Half of the valence offsets were within 0.38 eV, but 19 missed by over 1 eV, and the worst by 3.9 eV. Sorted afterwards, those with a face that is said to be made neutral by a partly filled plane, or with a warning of a field, did no better than predicting no change, and those with a gap of over 6 eV were about 1.2 eV off. The work and the dipole are unchecked. About a fifth of the library was added after this comparison: most of its magnets, ordered alloys and semimetals, every crystal of over 24 atoms, and those with Pr, Nd or a noble gas.", "properties": {"valence offset": {"bar": "missed, with a mean error in a change of 0.92 eV, against a bar of 0.35 and 1.76 for predicting no change", "least_change_taken_as_resolved": "0.95 eV"}, "conduction offset": {"bar": "missed, with a mean error in a change of 0.70 eV, against a bar of 0.35 and 1.42 for predicting no change", "least_change_taken_as_resolved": "0.95 eV"}}}, "known_limit": "Our DFT code often warns that a k-mesh, which is shifted off Γ, lacks the crystal's symmetry. For 107 bulk crystals with that warning, the HSE06 gaps were within 0.1 eV of VASP's. Its effect on the slabs is untested.", "warnings": ["Only those faces of SrY₂O₄ that have small cells were tried, so it may have one of lower energy.", "Nothing tests how far the two crystals would react in time, or whether this interface could be grown. Other faces, endings or oxygen contents can give very different values."], "caution": "Some of these results are doubtful; see the notes after them.", "substrate": {"formula": "Rb2TeCl6", "space_group": "Fm-3m", "lattice_lengths_A": [10.144, 10.144, 10.144], "face": "(100)", "cells_in_the_ending": 1, "outer_planes_before_relaxing": "RbCl, TeCl₄ at 2.5 Å (the cut goes through a plane of Rb₂Cl₂, and leaves it partly filled, with RbCl)", "on_the_relaxed_bare_face": "each element's outermost atom lies at a depth of 0.0 Å for Cl, 0.6 Å for Rb and 2.6 Å for Te", "hse06_gap_eV": 3.07, "r2scan_rvv10_gap_without_spin_orbit_coupling_eV": 2.66, "spin_orbit_coupling_included": true, "bare_ionisation_energy_eV": 5.71, "bare_electron_affinity_eV": 2.63}, "film": {"formula": "SrY2O4", "space_group": "Pnma", "lattice_lengths_A": [10.03, 3.404, 11.889], "face": "(001)", "cells_in_the_ending": 1, "outer_planes_before_relaxing": "O, O at 0.5 Å, Sr at 0.8 Å, Y₂ at 1.3 Å", "on_the_relaxed_bare_face": "each element's outermost atom lies at a depth of 0.0 Å for O, 0.8 Å for Sr and 1.0 Å for Y", "note": "The lattice lengths are the unstrained crystal's, and the bare levels the strained film's.", "hse06_gap_eV": 5.3, "r2scan_rvv10_gap_without_spin_orbit_coupling_eV": 4.25, "spin_orbit_coupling_included": true, "bare_ionisation_energy_eV": 6.32, "bare_electron_affinity_eV": 1.02}, "fit": "3 cells of SrY₂O₄(001) on 2 of Rb₂TeCl₆(100), with [010] along [001], in 102.9 Å² and 240 atoms; the film is strained by +1.1% and −0.7% in the plane and +0.0% along its normal", "values": {"valence_offset_eV": 0.71, "conduction_offset_eV": 2.93, "work_of_separation_J_per_m2": 0.41, "shortest_distance_across_A": 2.81, "interface_dipole_eV": 1.32, "alignment": "staggered (type II), with the lower conduction edge in Rb₂TeCl₆ and the higher valence edge in SrY₂O₄"}, "standard_errors": {}, "definitions": {"valence_offset_eV": "The film's valence edge less the substrate's.", "conduction_offset_eV": "The film's conduction edge less the substrate's.", "work_of_separation_J_per_m2": "The energy to part the interface into two relaxed slabs, with the film still strained.", "shortest_distance_across_A": "The shortest distance between an atom of the substrate and one of the film.", "interface_dipole_eV": "How far joining raises the film's levels against the substrate's, from where a common vacuum level puts them."}, "search": ["the learned potential PET-MAD, with D3's dispersion, relaxed 32 placings, and has a work of separation of 0.58 J/m² for this one", "Rb₂TeCl₆ ends, before relaxing and in one cell of its face, in RbCl, TeCl₄ at 2.5 Å (the cut goes through a plane of Rb₂Cl₂, and leaves it partly filled, with RbCl)", "SrY₂O₄ ends, before relaxing and in one cell of its face, in O, O at 0.5 Å, Sr at 0.8 Å, Y₂ at 1.3 Å"], "other_endings": [], "bonding": "shortest distance across 2.81 Å (O–Rb, the film's atom first); contacts within 1.17 times their covalent radii and 0.7 Å of both atoms' shortest: O–Rb 4.9 per nm² at 2.81–3.24 Å, Sr–Cl 1.9 per nm² at 2.86–3.00 Å, Y–Cl 1.0 per nm² at 2.88 Å, Y–Rb 1.0 per nm² at 3.30 Å", "structure": {"cell_A": [[7.173, 7.173, 0.0], [-7.173, 7.173, 0.0], [0.0, 0.0, 60.48]], "symbols": "Cl Rb Te Cl Cl Cl Cl Cl Rb Rb Cl Te Cl Cl Cl Cl Cl Rb Rb Cl Te Cl Cl Cl Cl Cl Rb Rb Cl Te Cl Cl Cl Cl Rb Cl Cl Rb Te Cl Cl Cl Cl Cl Rb Rb Cl Te Cl Cl Cl Cl Cl Rb Rb Cl Te Cl Cl Cl Cl Cl Rb Rb Cl Te Cl Cl Cl Cl Rb Cl O O Sr Y Y O O O O Y Y Sr O O O O Sr Y Y O O O O Y Y Sr O O O O Sr Y Y O O O O Y Y Sr O O O O Sr Y Y O O O O Y Y Sr O O O O Sr Y Y O O O O Y Y Sr O O O O Sr Y Y O O O O Y Y Sr O O O O Sr Y Y O O O O Y Y Sr O O O O Sr Y Y O O O O Y Y Sr O O O O Sr Y Y O O O O Y Y Sr O O O O Sr Y Y O O O O Y Y Sr O O O O Sr Y Y O O O O Y Y Sr O O O O Sr Y Y O O O O Y Y Sr O O", "substrate_atoms": 72, "positions_from_the_learned_potential_A": [[3.58, 3.59, 7.89], [3.58, 7.18, 8.49], [-3.59, 10.76, 10.49], [1.8, 5.4, 10.59], [-1.8, 8.94, 10.59], [-5.38, 8.95, 10.59], [5.37, 5.4, 10.59], [-0.0, 14.34, 13.11], [0.0, 3.58, 13.07], [3.59, 7.17, 13.16], [-3.58, 10.76, 13.03], [-0.0, 7.17, 15.66], [-1.8, 8.97, 15.66], [1.8, 5.38, 15.66], [5.38, 5.38, 15.66], [1.8, 1.8, 15.66], [3.59, 3.59, 18.19], [3.59, 7.17, 18.2], [-0.0, 10.76, 18.2], [-0.0, 7.17, 18.2], [3.59, 3.59, 20.73], [1.79, 5.38, 20.73], [-1.79, 8.96, 20.73], [1.79, 1.79, 20.73], [5.38, 5.38, 20.73], [0.18, 7.28, 23.52], [0.08, 3.6, 23.15], [3.64, 7.19, 23.18], [-3.64, 10.7, 23.3], [0.01, 0.11, 25.83], [-1.74, 8.88, 25.62], [1.8, 5.41, 25.68], [5.44, 5.45, 25.41], [1.8, 1.83, 25.98], [-3.22, 3.73, 27.82], [3.68, 4.52, 28.65], [-3.59, 3.59, 7.89], [-3.59, 7.18, 8.49], [-3.59, 3.59, 10.49], [-5.37, 5.4, 10.59], [5.37, 8.94, 10.59], [1.8, 8.95, 10.59], [-1.8, 5.4, 10.59], [-0.0, 7.17, 13.11], [0.0, 10.75, 13.07], [-3.59, 7.17, 13.16], [3.59, 10.76, 13.03], [0.0, 0.0, 15.66], [5.38, 8.97, 15.66], [1.8, 12.55, 15.66], [-1.8, 5.38, 15.66], [1.8, 8.97, 15.66], [-3.59, 3.59, 18.19], [-3.59, 7.17, 18.2], [-0.0, 3.59, 18.2], [0.0, 0.0, 18.2], [-3.59, 3.59, 20.73], [-5.38, 5.38, 20.73], [5.38, 8.96, 20.73], [1.79, 8.96, 20.73], [-1.79, 5.38, 20.73], [-6.9, 7.28, 23.41], [0.02, 10.81, 23.14], [-3.53, 7.19, 23.21], [3.49, 10.77, 23.31], [0.06, 7.1, 25.92], [-1.75, 1.85, 25.47], [-5.37, 5.41, 25.89], [-1.69, 5.38, 25.46], [1.82, 8.93, 25.92], [-0.29, 10.76, 27.71], [6.56, 7.38, 28.58], [0.6, 3.02, 52.59], [-5.54, 6.77, 51.96], [-0.96, 4.58, 51.83], [-3.48, 7.1, 51.45], [0.08, 1.15, 51.65], [-3.49, 4.72, 51.35], [-1.44, 2.66, 50.34], [1.64, 1.98, 49.95], [-3.33, 6.94, 49.3], [0.24, 3.38, 48.9], [-3.43, 4.65, 48.89], [-5.86, 7.09, 48.53], [-1.31, 4.92, 48.12], [-0.49, 1.71, 47.66], [-4.08, 5.3, 46.85], [-4.85, 8.48, 46.36], [-2.21, 3.43, 46.06], [0.15, 1.07, 45.62], [-3.34, 6.96, 45.6], [0.26, 3.37, 45.21], [-1.89, 5.5, 44.53], [-4.88, 6.12, 44.05], [0.15, 1.08, 43.37], [-3.43, 4.65, 42.98], [0.25, 3.37, 42.95], [-4.56, 8.19, 42.51], [-1.92, 3.14, 42.21], [-2.7, 6.32, 41.72], [0.89, 2.73, 40.91], [-5.5, 6.73, 40.42], [-0.97, 4.6, 40.12], [-3.34, 6.96, 39.68], [0.16, 1.07, 39.66], [-3.44, 4.67, 39.27], [-1.29, 2.53, 38.58], [1.7, 1.91, 38.11], [-3.33, 6.95, 37.42], [0.24, 3.38, 37.04], [-3.43, 4.66, 37.01], [-5.79, 7.02, 36.57], [-1.27, 4.89, 36.27], [-0.49, 1.71, 35.78], [-4.11, 5.35, 35.05], [-4.87, 8.49, 34.53], [-2.23, 3.45, 34.15], [0.18, 1.06, 33.74], [-3.34, 6.97, 33.75], [0.23, 3.38, 33.38], [-1.93, 5.53, 32.71], [-4.95, 6.18, 32.27], [0.2, 1.13, 31.45], [-3.47, 4.69, 31.12], [0.14, 3.47, 31.22], [-4.52, 8.13, 30.67], [-1.94, 3.13, 30.59], [-2.91, 6.46, 30.0], [5.38, 7.8, 52.59], [-0.76, 11.55, 51.96], [3.82, 9.36, 51.83], [1.31, 11.88, 51.45], [4.86, 5.94, 51.65], [1.29, 9.5, 51.35], [3.34, 7.44, 50.34], [6.42, 6.76, 49.95], [1.45, 11.73, 49.3], [5.02, 8.16, 48.9], [1.36, 9.43, 48.89], [-1.08, 11.87, 48.53], [3.47, 9.7, 48.12], [4.29, 6.5, 47.66], [0.71, 10.08, 46.85], [-0.07, 13.26, 46.36], [2.57, 8.22, 46.06], [4.94, 5.85, 45.62], [1.44, 11.75, 45.6], [5.04, 8.15, 45.21], [2.9, 10.28, 44.53], [-0.1, 10.9, 44.05], [4.93, 5.86, 43.37], [1.36, 9.44, 42.98], [5.03, 8.16, 42.95], [0.22, 12.97, 42.51], [2.86, 7.92, 42.21], [2.09, 11.1, 41.72], [5.67, 7.52, 40.91], [-0.72, 11.51, 40.42], [3.81, 9.38, 40.12], [1.44, 11.74, 39.68], [4.94, 5.85, 39.66], [1.34, 9.45, 39.27], [3.49, 7.31, 38.58], [6.48, 6.69, 38.11], [1.45, 11.74, 37.42], [5.02, 8.16, 37.04], [1.35, 9.44, 37.01], [-1.01, 11.8, 36.57], [3.51, 9.67, 36.27], [4.29, 6.5, 35.78], [0.64, 10.14, 35.06], [-0.09, 13.28, 34.52], [2.57, 8.21, 34.05], [4.95, 5.84, 33.72], [1.44, 11.74, 33.79], [5.06, 8.15, 33.29], [2.84, 10.34, 32.75], [-0.13, 10.94, 32.29], [5.01, 5.86, 31.44], [1.33, 9.45, 31.07], [5.03, 8.17, 31.08], [0.31, 12.89, 30.81], [2.91, 7.9, 30.76], [1.9, 11.25, 29.96], [2.99, 5.41, 52.59], [-3.15, 9.16, 51.96], [1.43, 6.97, 51.83], [-1.09, 9.49, 51.45], [2.47, 3.54, 51.65], [-1.1, 7.11, 51.35], [0.95, 5.05, 50.34], [4.03, 4.37, 49.95], [-0.94, 9.34, 49.3], [2.63, 5.77, 48.9], [-1.04, 7.04, 48.89], [-3.47, 9.48, 48.53], [1.08, 7.31, 48.12], [1.9, 4.11, 47.66], [-1.68, 7.69, 46.85], [-2.46, 10.87, 46.36], [0.18, 5.83, 46.06], [2.55, 3.46, 45.62], [-0.95, 9.36, 45.6], [2.65, 5.76, 45.21], [0.5, 7.89, 44.53], [-2.49, 8.51, 44.05], [2.54, 3.47, 43.37], [-1.03, 7.04, 42.98], [2.64, 5.76, 42.95], [-2.17, 10.58, 42.51], [0.47, 5.53, 42.21], [-0.3, 8.71, 41.72], [3.28, 5.13, 40.91], [-3.11, 9.12, 40.42], [1.42, 6.99, 40.12], [-0.95, 9.35, 39.68], [2.55, 3.46, 39.66], [-1.05, 7.06, 39.27], [1.1, 4.92, 38.58], [4.09, 4.3, 38.11], [-0.94, 9.34, 37.42], [2.63, 5.77, 37.04], [-1.04, 7.05, 37.01], [-3.4, 9.41, 36.57], [1.12, 7.28, 36.27], [1.9, 4.11, 35.78], [-1.73, 7.73, 35.04], [-2.49, 10.88, 34.49], [0.17, 5.87, 34.07], [2.55, 3.46, 33.73], [-0.95, 9.34, 33.77], [2.68, 5.72, 33.25], [0.44, 7.96, 32.72], [-2.56, 8.53, 32.25], [2.46, 3.39, 31.45], [-1.08, 7.1, 30.98], [2.64, 5.75, 30.99], [-2.14, 10.51, 30.85], [0.5, 5.55, 30.74], [-0.5, 8.96, 29.97]], "relaxed_positions_A": [[3.58, 3.59, 7.89], [3.58, 7.18, 8.49], [-3.59, 10.76, 10.49], [1.8, 5.4, 10.59], [-1.8, 8.94, 10.59], [-5.38, 8.95, 10.59], [5.37, 5.4, 10.59], [-0.0, 14.34, 13.11], [0.0, 3.58, 13.07], [3.59, 7.17, 13.16], [-3.58, 10.76, 13.03], [0.0, 7.17, 15.66], [-1.8, 8.97, 15.66], [1.8, 5.38, 15.66], [5.38, 5.38, 15.66], [1.8, 1.8, 15.66], [3.59, 3.59, 18.19], [3.59, 7.17, 18.2], [0.0, 10.76, 18.2], [0.0, 7.17, 18.2], [3.59, 3.59, 20.73], [1.79, 5.38, 20.73], [-1.79, 8.96, 20.73], [1.79, 1.79, 20.73], [5.38, 5.38, 20.73], [0.17, 7.27, 23.48], [0.09, 3.54, 23.26], [3.69, 7.18, 23.29], [-3.59, 10.75, 23.26], [0.03, 0.1, 25.81], [-1.73, 8.9, 25.6], [1.81, 5.44, 25.68], [5.44, 5.44, 25.53], [1.8, 1.85, 25.82], [-3.18, 3.89, 27.96], [3.8, 4.6, 28.63], [-3.59, 3.59, 7.89], [-3.59, 7.18, 8.49], [-3.59, 3.59, 10.49], [-5.37, 5.4, 10.59], [5.37, 8.94, 10.59], [1.8, 8.95, 10.59], [-1.8, 5.4, 10.59], [-0.0, 7.17, 13.11], [0.0, 10.75, 13.07], [-3.59, 7.17, 13.16], [3.59, 10.76, 13.03], [0.0, 0.0, 15.66], [5.38, 8.97, 15.66], [1.8, 12.55, 15.66], [-1.8, 5.38, 15.66], [1.8, 8.97, 15.66], [-3.59, 3.59, 18.19], [-3.59, 7.17, 18.2], [0.0, 3.59, 18.2], [0.0, 0.0, 18.2], [-3.59, 3.59, 20.73], [-5.38, 5.38, 20.73], [5.38, 8.96, 20.73], [1.79, 8.96, 20.73], [-1.79, 5.38, 20.73], [-7.02, 7.26, 23.29], [0.03, 10.87, 23.27], [-3.63, 7.21, 23.32], [3.54, 10.76, 23.27], [0.07, 7.14, 25.88], [-1.76, 1.85, 25.59], [-5.34, 5.42, 25.8], [-1.68, 5.4, 25.45], [1.81, 8.96, 25.82], [-0.19, 10.74, 27.82], [7.03, 7.42, 28.44], [0.58, 3.0, 52.59], [-5.56, 6.75, 51.97], [-0.98, 4.56, 51.84], [-3.5, 7.08, 51.46], [0.05, 1.13, 51.66], [-3.51, 4.7, 51.36], [-1.46, 2.64, 50.35], [1.62, 1.96, 49.96], [-3.35, 6.92, 49.31], [0.21, 3.36, 48.9], [-3.45, 4.63, 48.9], [-5.88, 7.07, 48.54], [-1.33, 4.9, 48.12], [-0.51, 1.7, 47.67], [-4.1, 5.28, 46.86], [-4.88, 8.46, 46.37], [-2.23, 3.42, 46.07], [0.13, 1.05, 45.63], [-3.37, 6.94, 45.6], [0.23, 3.35, 45.22], [-1.91, 5.48, 44.53], [-4.9, 6.1, 44.06], [0.12, 1.06, 43.37], [-3.45, 4.63, 42.98], [0.22, 3.35, 42.96], [-4.58, 8.17, 42.52], [-1.94, 3.12, 42.22], [-2.72, 6.3, 41.73], [0.87, 2.72, 40.92], [-5.52, 6.71, 40.43], [-1.0, 4.58, 40.13], [-3.36, 6.94, 39.69], [0.14, 1.05, 39.66], [-3.46, 4.65, 39.27], [-1.32, 2.51, 38.59], [1.68, 1.89, 38.11], [-3.35, 6.93, 37.43], [0.22, 3.36, 37.04], [-3.45, 4.64, 37.02], [-5.82, 7.0, 36.58], [-1.29, 4.87, 36.28], [-0.51, 1.7, 35.79], [-4.12, 5.32, 35.02], [-4.9, 8.48, 34.5], [-2.25, 3.44, 34.2], [0.14, 1.05, 33.75], [-3.36, 6.95, 33.76], [0.2, 3.36, 33.36], [-1.94, 5.51, 32.69], [-4.96, 6.15, 32.26], [0.13, 1.1, 31.43], [-3.49, 4.67, 31.15], [0.12, 3.46, 31.21], [-4.53, 8.08, 30.7], [-1.96, 3.12, 30.55], [-2.92, 6.42, 29.98], [5.36, 7.78, 52.59], [-0.78, 11.53, 51.97], [3.8, 9.34, 51.84], [1.28, 11.86, 51.46], [4.83, 5.92, 51.66], [1.27, 9.48, 51.36], [3.32, 7.42, 50.35], [6.4, 6.74, 49.96], [1.43, 11.71, 49.31], [4.99, 8.14, 48.9], [1.33, 9.41, 48.9], [-1.1, 11.85, 48.54], [3.45, 9.68, 48.12], [4.27, 6.48, 47.67], [0.68, 10.06, 46.86], [-0.09, 13.24, 46.37], [2.55, 8.2, 46.07], [4.91, 5.83, 45.63], [1.42, 11.73, 45.6], [5.02, 8.13, 45.22], [2.87, 10.26, 44.53], [-0.12, 10.88, 44.06], [4.91, 5.84, 43.37], [1.33, 9.42, 42.98], [5.01, 8.14, 42.96], [0.2, 12.95, 42.52], [2.84, 7.9, 42.22], [2.06, 11.08, 41.73], [5.65, 7.5, 40.92], [-0.74, 11.49, 40.43], [3.79, 9.36, 40.13], [1.42, 11.72, 39.69], [4.92, 5.83, 39.66], [1.32, 9.43, 39.27], [3.46, 7.3, 38.59], [6.46, 6.67, 38.11], [1.43, 11.72, 37.43], [5.0, 8.14, 37.04], [1.33, 9.42, 37.02], [-1.04, 11.78, 36.58], [3.49, 9.65, 36.28], [4.27, 6.48, 35.79], [0.64, 10.09, 35.03], [-0.11, 13.26, 34.48], [2.53, 8.2, 34.12], [4.91, 5.84, 33.74], [1.42, 11.71, 33.8], [5.02, 8.15, 33.33], [2.83, 10.31, 32.72], [-0.14, 10.91, 32.27], [4.98, 5.89, 31.44], [1.31, 9.43, 31.08], [4.95, 8.2, 31.16], [0.27, 12.88, 30.86], [2.87, 7.89, 30.68], [1.87, 11.24, 29.94], [2.97, 5.39, 52.59], [-3.17, 9.14, 51.97], [1.41, 6.95, 51.84], [-1.11, 9.47, 51.46], [2.44, 3.52, 51.66], [-1.12, 7.09, 51.36], [0.93, 5.03, 50.35], [4.01, 4.35, 49.96], [-0.96, 9.32, 49.31], [2.6, 5.75, 48.9], [-1.06, 7.02, 48.9], [-3.49, 9.46, 48.54], [1.06, 7.29, 48.12], [1.88, 4.09, 47.67], [-1.71, 7.67, 46.86], [-2.49, 10.85, 46.37], [0.16, 5.81, 46.07], [2.52, 3.44, 45.63], [-0.98, 9.34, 45.6], [2.62, 5.74, 45.22], [0.48, 7.87, 44.53], [-2.51, 8.49, 44.06], [2.51, 3.45, 43.37], [-1.06, 7.03, 42.98], [2.62, 5.74, 42.96], [-2.19, 10.56, 42.52], [0.45, 5.51, 42.22], [-0.33, 8.69, 41.73], [3.26, 5.11, 40.92], [-3.13, 9.1, 40.43], [1.4, 6.97, 40.13], [-0.97, 9.33, 39.69], [2.53, 3.44, 39.66], [-1.07, 7.04, 39.27], [1.07, 4.9, 38.59], [4.07, 4.28, 38.11], [-0.96, 9.32, 37.43], [2.61, 5.75, 37.04], [-1.06, 7.03, 37.02], [-3.43, 9.39, 36.58], [1.1, 7.26, 36.28], [1.88, 4.09, 35.79], [-1.74, 7.7, 35.02], [-2.51, 10.86, 34.45], [0.14, 5.85, 34.11], [2.51, 3.45, 33.74], [-0.97, 9.32, 33.77], [2.64, 5.71, 33.24], [0.42, 7.94, 32.69], [-2.57, 8.49, 32.22], [2.44, 3.38, 31.42], [-1.1, 7.07, 30.99], [2.61, 5.75, 30.99], [-2.16, 10.5, 30.88], [0.48, 5.52, 30.67], [-0.52, 8.94, 29.96]], "largest_force_eV_per_A": 0.051}, "notes_on_the_results": {"warnings": ["Rb₂TeCl₆'s bare levels, and so the dipole, are those of its partly filled plane, and may be far from a real surface's. So may the line-up, where the crystals hardly bond.", "The joined cell has rearranged, moving an atom of Cl in Rb₂TeCl₆ by 5.7 Å, and another search could end elsewhere.", "The crystals have begun to react or mix, and the values include that. These atoms have lost at least half of their shortest bonds to their own crystal, and are bonded to the other: 1 Cl of Rb₂TeCl₆ (from Te to Sr)."]}, "run_times": ["structure search with the learned potential PET-MAD and D3 (240 atoms): 742 s on 16 vCPUs (AMD EPYC).", "r²SCAN+rVV10 potentials and edges of a bulk crystal in our DFT code, 2 runs (9 to 28 atoms): 5 to 9 s each on 16 vCPUs (AMD EPYC).", "HSE06 band edges of a bulk crystal in our DFT code (9 atoms): 7 s on 16 vCPUs (AMD EPYC).", "HSE06 band edges of a bulk crystal in our DFT code (28 atoms): 7 s on 60 vCPUs (AMD EPYC).", "r²SCAN+rVV10 relaxation of a slab in our DFT code, 3 runs (72 to 240 atoms): 46 to 1,585 s each on 16 vCPUs (AMD EPYC, Intel Xeon).", "r²SCAN+rVV10 single point of a slab in our DFT code, 3 runs (72 to 240 atoms): 23 to 208 s each on 16 vCPUs (AMD EPYC, Intel Xeon)."]}